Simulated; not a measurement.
{"formula": "ZrMnSb", "space_group": "Pnma", "property": "magnetic ordering temperature, exchange couplings and magnons", "method": {"name": "r²SCAN linear response, with a classical Monte Carlo", "program": "The DFT code and UppASD 6.0.2"}, "notes": ["These values belong to the calculated collinear order, which may well not be the real one, and another order would have others.", "The spins are turned slightly, with all the electrons free to relax, and the energy is mapped on E = −Σ J e·e over pairs of unit vectors, so a positive J favours parallel spins.", "The model leaves out anisotropy, which can hold a collinear order against a small gain.", "The Curie–Weiss temperature is much rougher than an ordering temperature, and can have the wrong sign where couplings compete.", "A coupling's neighbours are the number of such pairs that an atom of its first site has, on average.", "The values leave out spin–orbit coupling.", "The remaining notes are on the crystal's structure and ground state.", "r²SCAN can give a metal moments that are too large, or that the real one lacks, and can choose the wrong order.", "r²SCAN's large moments on Mn made several metals' volumes over 5% too large in our tests."], "caution": "Some of these results are doubtful; see the notes after them.", "values": {"neel_temperature_K": null, "mean_field_temperature_K": null, "curie_weiss_temperature_K": -116, "model_keeps_the_order": false, "magnon_bandwidth_meV": null, "mean_spins_with_what_they_induce_μB": {"Mn": 3.23}, "chief_couplings": [{"pair": "Mn–Mn", "distance_Å": 2.97, "neighbours": 2, "spins": "parallel", "J_meV": -20.5}, {"pair": "Mn–Mn", "distance_Å": 4.07, "neighbours": 2, "spins": "parallel", "J_meV": 28.1}, {"pair": "Mn–Mn", "distance_Å": 4.73, "neighbours": 2, "spins": "opposed", "J_meV": 28.2}, {"pair": "Mn–Mn", "distance_Å": 4.87, "neighbours": 4, "spins": "opposed", "J_meV": -28.6}, {"pair": "Mn–Mn", "distance_Å": 5.61, "neighbours": 2, "spins": "parallel", "J_meV": -9.0}, {"pair": "Mn–Mn", "distance_Å": 6.21, "neighbours": 2, "spins": "opposed", "J_meV": 14.7}]}, "structure": {"cell": {"a": 7.057, "b": 4.067, "c": 8.255}, "sites": [["Zr", "4c", 0.0344, 0.25, 0.1705], ["Mn", "4c", 0.1363, 0.25, 0.5594], ["Sb", "4c", 0.2606, 0.25, 0.8674]], "relaxed_in": "r²SCAN", "starting_structure": "a guess, made by putting other elements into another crystal's structure, and relaxing or resizing it with learned potentials"}, "ground_state": {"method": "r²SCAN", "program": "dft", "energy_above_hull_meV_per_atom": 14, "magnetic_order": "antiferromagnetic"}, "notes_on_the_results": {"notes": ["In this calculation it is a metal.", "All of one atom's couplings add up to: Mn +50.9 meV. In such a sum each counts as positive where it favours this order. The model fades them out between 12 and 24 Å, and each sum is of the faded ones, though the chief couplings are given whole. Couplings that aren't listed change these sums markedly. In the model, parallel spins lie 40 meV per spin above this order, with the structure held.", "Cooled in UppASD, the model ends in another collinear order, 190 meV per spin below this order. That gain is 88.3% of the cooled state's energy. In that state the Mn–Mn pairs at 2.97 Å that are parallel in this order have a mean cosine of −1.00, and the Mn–Mn pairs at 4.73 Å that are opposed in this order have a mean cosine of +1.00.", "In a classical Monte Carlo (UppASD) the cooled state orders at 1480 K, against 1680 K in mean field. Since that state isn't the collinear order that was calculated, neither of its temperatures is given as a value. Couplings from small turns may not hold so far from the calculated order, so they suggest only that turning some spins would lower it.", "The response is on a k-mesh of 432 points, with a smearing of 0.1 eV.", "A metal's distant couplings converge slowly. In our test on 142 metals of up to 16 atoms, by the force theorem, a k-mesh 1.5 times as fine, with the couplings faded out by 36 Å, changed the mean-field temperature by a median 1%. It changed those stiffnesses and magnon speeds that we would give as values by a median 3%, and one in ten by over 14%, and it reversed the order's stability against small turns in 9 of the metals.", "The remaining notes are on the crystal's structure and ground state.", "Against the structure on which the magnetic orders were first compared, the lowest one's relaxation shifts atoms by up to 0.15 Å."]}, "run_times": {"this_property": ["r²SCAN single point (12 atoms, 60 k-points, spin-polarised, light settings): 14 s on 4 vCPUs (Intel Xeon).", "r²SCAN single point with exchange couplings (12 atoms, 432 k-points, spin-polarised): 11 min on 16 vCPUs (Intel Xeon).", "UppASD, classical Heisenberg Monte Carlo temperature scan with the model's ground state (4 spins and 1,956 couplings per cell, supercells of some thousands of spins): 13 min on 2 vCPUs (Intel Xeon).", "Together these used 3.3 vCPU-hours."]}}